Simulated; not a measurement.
{"material": "Pmmn Cu₃Al(100) on F-43m SiC(110)", "family": "metals on semiconductors and insulators", "design": {"substrate": "SiC", "film": "Cu3Al", "fit": 1}, "method": "One abrupt interface between two stoichiometric slabs in vacuum, at 0 K, with the film strained to the substrate. Indices are on the axes of each space group's standard setting. Each crystal was relaxed beforehand in r²SCAN+rVV10 in VASP. The learned potential PET-MAD ranked its faces and endings, and with D3 chose the arrangement, and but for magnetic metals and some other magnets set the film's thinning and inner displacements and each slab's far face, which DFT holds as they are. r²SCAN+rVV10 in our DFT code (PAW, 480 eV, dipole correction) relaxed up to 6 Å on each side of the interface, and the same atoms of each slab alone, for up to three pairs of endings. The values are those of the pair with the highest work of separation less the cost of its two cuts, which is the potential's less what the bare slabs gain in DFT. Band edges are those of the unstrained bulk crystals in HSE06, plus any spin–orbit shift from r²SCAN in VASP, lined up by the atoms' potentials in each slab's middle, and followed to the interface along any field there.", "check_against_measurements": {"summary": "The barriers were compared with published measurements on 249 pairs, whatever face was measured and with a pair's two barriers related by its measured gap, and were 0.45 eV off for electrons and 0.53 for holes (root mean square), with the largest misses on wide gaps. Their differences between two substrates under one metal beat predicting none, though for electrons only narrowly without the gaps of over 5 eV, but those between two metals on one substrate didn't: they were 0.44 eV off against 0.38, though 70% of those measured at 0.2 eV or more had the right sign. The works were compared with those of 62 pairs, mostly from liquid drops on ceramics or glass and then raised by 28% (the median by which the solid metals' calculated surface energies exceed their liquids' measured surface tensions), and were 0.76 J/m² too high on average, most of all on nitrides, SiC and diamond, and their differences were worse than predicting none (1.04 against 0.54 J/m²). The dipole is unchecked. Where two metals' barriers were calculated to differ by 0.65 eV or more, the measured difference was typically a third of that, so a ranking of metals is the calculation's, and may not hold in real contacts. The 25 electron barriers that were calculated at 0.6 eV or less, with 1.5 eV or more for holes, were 0.5 eV too low on average. About a fifth of the library was added after this comparison: most of its magnets, ordered alloys and semimetals, every crystal of over 24 atoms, and those with Pr, Nd or a noble gas. Eleven electron barriers with those metals, seven of them Cr's, were then 0.77 eV off, or 0.43 without Cr on BN, which was 2.2 eV too low. Three more were stopped unfinished.", "properties": {"electron barrier": {"bar": "missed, with an error in a change of substrate of 0.63 eV, against a bar of 0.40 and 1.31 for predicting no change", "least_change_taken_as_resolved": "0.65 eV"}, "hole barrier": {"bar": "missed, with an error in a change of substrate of 0.80 eV, against a bar of 0.40 and 1.71 for predicting no change", "least_change_taken_as_resolved": "0.8 eV"}}, "failed": {"a barrier's change between two metals on one substrate": "an error of 0.44 eV, against a bar of 0.40 and 0.38 for predicting no change", "work of separation": "an error in a change of 1.04 J/m², against a bar of 0.45 and 0.54 for predicting no change"}}, "known_limit": "Against measurements of liquid metals on crystals with a gap, this method's works of separation did worse than predicting no change. They are those of ideal, clean faces, and can be many times the measured ones, above all on diamond, SiC and nitrides. Our DFT code often warns that a k-mesh, which is shifted off Γ, lacks the crystal's symmetry. For 107 bulk crystals with that warning, the HSE06 gaps were within 0.1 eV of VASP's. Its effect on the slabs is untested.", "warnings": ["Nothing tests how far the two crystals would react in time, or whether this interface could be grown. Other faces, endings or oxygen contents can give very different values."], "caution": "Some of these results are doubtful; see the notes after them.", "substrate": {"formula": "SiC", "space_group": "F-43m", "lattice_lengths_A": [4.35, 4.35, 4.35], "face": "(110)", "cells_in_the_ending": 1, "outer_planes_before_relaxing": "SiC, SiC at 1.5 Å", "on_the_relaxed_bare_face": "each element's outermost atom lies at a depth of 0.0 Å for C and 0.2 Å for Si", "hse06_gap_eV": 2.22, "r2scan_rvv10_gap_without_spin_orbit_coupling_eV": 1.68, "spin_orbit_coupling_included": false, "bare_ionisation_energy_eV": 6.72, "bare_electron_affinity_eV": 4.5}, "film": {"formula": "Cu3Al", "space_group": "Pmmn", "lattice_lengths_A": [4.175, 5.096, 4.498], "face": "(100)", "cells_in_the_ending": 1, "outer_planes_before_relaxing": "Cu₃Al, Cu₃Al at 2.1 Å", "on_the_relaxed_bare_face": "each element's outermost atom lies at a depth of 0.0 Å for Al and 0.1 Å for Cu", "note": "The lattice lengths are the unstrained crystal's, and the bare levels the strained film's.", "bare_work_function_eV": 4.93}, "fit": "3 cells of Cu₃Al(100) on 5 of SiC(110), with [001] along [001], in 66.9 Å² and 192 atoms; the film is strained by +0.6% and −3.3% in the plane and +0.8% along its normal", "values": {"electron_barrier_eV": 0.5, "hole_barrier_eV": 1.72, "work_of_separation_J_per_m2": 2.79, "shortest_distance_across_A": 1.98, "interface_dipole_eV": -0.06}, "standard_errors": {}, "definitions": {"electron_barrier_eV": "The substrate's conduction edge less the Fermi level.", "hole_barrier_eV": "The Fermi level less the substrate's valence edge.", "work_of_separation_J_per_m2": "The energy to part the interface into two relaxed slabs, with the film still strained.", "shortest_distance_across_A": "The shortest distance between an atom of the substrate and one of the film.", "interface_dipole_eV": "How far joining raises the film's levels against the substrate's, from where a common vacuum level puts them."}, "search": ["the learned potential PET-MAD, with D3's dispersion, relaxed 32 placings, and has a work of separation of 3.14 J/m² for this one", "SiC ends, before relaxing and in one cell of its face, in SiC, SiC at 1.5 Å", "Cu₃Al ends, before relaxing and in one cell of its face, in Cu₃Al, Cu₃Al at 2.1 Å"], "other_endings": [], "bonding": "shortest distance across 1.98 Å (Al–C, the film's atom first); contacts within 1.17 times their covalent radii and 0.7 Å of both atoms' shortest: Al–C 4.5 per nm² at 1.98–2.21 Å, Cu–C 6.0 per nm² at 2.05–2.32 Å, Cu–Si 12.0 per nm² at 2.30–2.79 Å", "structure": {"cell_A": [[0.0, 4.35, 0.0], [-15.381, 0.0, 0.0], [0.0, 0.0, 43.2]], "symbols": "Si C Si C Si C Si C Si C Si C Si C Si C Si C Si C Si C Si C Si C Si C Si C Si C Si C Si C Si C Si C Si C Si C Si C Si C Si C Si C Si C Si C Si C Si C Si C Si C Si C Si C Si C Si C Si C Si C Si C Si C Si C Si C Si C Si C Si C Si C Si C Si C Si C Si C Si C Si C Si C Si C Si C Si C Si C Si C Si C Si C Cu Cu Cu Al Cu Cu Cu Al Cu Cu Cu Al Cu Cu Cu Al Cu Cu Cu Al Cu Cu Cu Al Cu Cu Cu Al Cu Cu Cu Al Cu Cu Cu Al Cu Cu Cu Al Cu Cu Cu Al Cu Cu Cu Al Cu Cu Cu Al Cu Cu Cu Al Cu Cu Cu Al Cu Cu Cu Al Cu Cu Cu Al Cu Cu Cu Al", "substrate_atoms": 120, "positions_from_the_learned_potential_A": [[-10.77, 1.95, 7.14], [-12.31, 1.13, 6.91], [-12.31, 0.0, 8.37], [-10.77, 3.29, 8.41], [-10.77, 2.17, 9.98], [-12.31, 1.08, 9.96], [-12.31, 0.0, 11.5], [-10.77, 3.27, 11.5], [-10.77, 2.18, 13.04], [-12.3, 1.09, 13.04], [-12.3, 0.0, 14.57], [-10.77, 3.26, 14.57], [-10.77, 2.18, 16.11], [-12.3, 1.09, 16.11], [-12.3, 0.0, 17.65], [-10.77, 3.26, 17.65], [-10.76, 2.17, 19.19], [-12.3, 1.09, 19.18], [-12.3, 4.34, 20.71], [-10.76, 3.26, 20.73], [-10.76, 2.16, 22.27], [-12.29, 1.11, 22.23], [-12.3, 4.33, 23.69], [-10.79, 3.22, 23.82], [-7.69, 1.95, 7.14], [-9.23, 1.13, 6.91], [-9.23, 0.0, 8.37], [-7.69, 3.29, 8.41], [-7.69, 2.17, 9.98], [-9.23, 1.08, 9.96], [-9.23, 0.0, 11.5], [-7.69, 3.27, 11.5], [-7.69, 2.18, 13.04], [-9.23, 1.09, 13.04], [-9.23, 0.0, 14.57], [-7.69, 3.26, 14.57], [-7.69, 2.18, 16.11], [-9.23, 1.09, 16.11], [-9.23, 0.0, 17.65], [-7.69, 3.26, 17.65], [-7.69, 2.17, 19.19], [-9.23, 1.08, 19.19], [-9.23, 4.34, 20.72], [-7.7, 3.26, 20.73], [-7.7, 2.16, 22.27], [-9.23, 1.06, 22.28], [-9.23, 4.29, 23.78], [-7.66, 3.21, 23.82], [-4.62, 1.95, 7.14], [-6.15, 1.13, 6.91], [-6.15, 0.0, 8.37], [-4.62, 3.29, 8.41], [-4.62, 2.17, 9.98], [-6.15, 1.08, 9.96], [-6.15, 0.0, 11.5], [-4.62, 3.27, 11.5], [-4.61, 2.18, 13.04], [-6.15, 1.09, 13.04], [-6.15, 0.0, 14.57], [-4.61, 3.26, 14.57], [-4.61, 2.18, 16.11], [-6.15, 1.09, 16.11], [-6.15, 0.0, 17.65], [-4.61, 3.26, 17.65], [-4.61, 2.18, 19.18], [-6.16, 1.09, 19.18], [-6.15, 4.34, 20.71], [-4.62, 3.27, 20.72], [-4.62, 2.19, 22.27], [-6.16, 1.11, 22.23], [-6.16, 4.33, 23.69], [-4.64, 3.28, 23.78], [-1.54, 1.95, 7.14], [-3.08, 1.13, 6.91], [-3.08, 0.0, 8.37], [-1.54, 3.29, 8.41], [-1.54, 2.17, 9.98], [-3.08, 1.08, 9.96], [-3.08, 0.0, 11.5], [-1.54, 3.27, 11.5], [-1.54, 2.18, 13.04], [-3.08, 1.09, 13.04], [-3.08, 0.0, 14.57], [-1.54, 3.26, 14.57], [-1.54, 2.18, 16.11], [-3.08, 1.09, 16.11], [-3.08, 0.0, 17.65], [-1.54, 3.26, 17.65], [-1.54, 2.18, 19.18], [-3.08, 1.09, 19.18], [-3.08, 0.0, 20.71], [-1.54, 3.27, 20.71], [-1.54, 2.18, 22.24], [-3.08, 1.11, 22.25], [-3.09, 4.33, 23.74], [-1.54, 3.29, 23.71], [-13.85, 1.95, 7.14], [-0.0, 1.13, 6.91], [-0.0, 0.0, 8.37], [-13.84, 3.29, 8.41], [-13.84, 2.17, 9.98], [-0.0, 1.08, 9.96], [-0.0, 0.0, 11.5], [-13.84, 3.27, 11.5], [-13.84, 2.18, 13.04], [0.0, 1.09, 13.04], [-15.38, 0.0, 14.57], [-13.84, 3.26, 14.57], [-13.84, 2.18, 16.11], [-15.38, 1.09, 16.11], [0.0, 0.0, 17.65], [-13.84, 3.26, 17.65], [-13.84, 2.18, 19.18], [-15.38, 1.09, 19.18], [-15.38, 0.0, 20.71], [-13.84, 3.27, 20.72], [-13.84, 2.18, 22.27], [-15.37, 1.11, 22.24], [-15.37, 4.33, 23.73], [-13.82, 3.28, 23.77], [-1.51, 0.72, 36.19], [-13.04, 2.89, 36.2], [-0.23, 2.89, 36.2], [-14.33, 0.72, 36.29], [-14.34, 2.2, 34.1], [-13.06, 0.03, 34.11], [-0.22, 0.04, 34.1], [-1.52, 2.22, 34.11], [-1.51, 0.73, 32.02], [-13.05, 2.91, 32.02], [-0.23, 2.91, 32.02], [-14.33, 0.72, 32.02], [-14.33, 2.23, 29.92], [-13.02, 0.02, 29.96], [-0.21, 0.03, 29.98], [-1.52, 2.25, 29.92], [-1.52, 0.7, 28.02], [-13.03, 2.88, 27.75], [-0.23, 2.87, 27.71], [-14.3, 0.72, 27.97], [-14.29, 2.36, 25.55], [-13.09, 0.19, 25.87], [-0.25, 0.36, 26.0], [-1.51, 2.4, 25.49], [-11.77, 0.72, 36.19], [-7.92, 2.89, 36.2], [-10.48, 2.89, 36.2], [-9.2, 0.72, 36.29], [-9.21, 2.2, 34.1], [-7.93, 0.03, 34.11], [-10.48, 0.04, 34.1], [-11.77, 2.22, 34.11], [-11.77, 0.73, 32.02], [-7.92, 2.91, 32.02], [-10.49, 2.91, 32.02], [-9.2, 0.72, 32.02], [-9.2, 2.2, 29.89], [-7.93, 0.01, 29.93], [-10.47, 0.01, 29.93], [-11.76, 2.21, 29.9], [-11.74, 0.71, 27.87], [-7.92, 2.87, 27.74], [-10.48, 2.87, 27.75], [-9.2, 0.69, 27.84], [-9.21, 2.12, 25.6], [-7.9, 0.04, 25.77], [-10.52, 0.05, 25.78], [-11.75, 2.22, 25.48], [-6.64, 0.72, 36.19], [-2.79, 2.89, 36.2], [-5.36, 2.89, 36.2], [-4.07, 0.72, 36.29], [-4.08, 2.2, 34.1], [-2.81, 0.03, 34.11], [-5.35, 0.04, 34.1], [-6.65, 2.22, 34.11], [-6.64, 0.73, 32.02], [-2.79, 2.91, 32.02], [-5.36, 2.91, 32.02], [-4.08, 0.72, 32.02], [-4.08, 2.23, 29.92], [-2.82, 0.03, 29.98], [-5.38, 0.02, 29.95], [-6.65, 2.21, 29.9], [-6.67, 0.71, 27.86], [-2.8, 2.87, 27.71], [-5.38, 2.88, 27.74], [-4.11, 0.72, 27.96], [-4.12, 2.35, 25.54], [-2.78, 0.36, 26.0], [-5.31, 0.18, 25.86], [-6.66, 2.21, 25.47]], "relaxed_positions_A": [[-10.77, 1.95, 7.14], [-12.31, 1.13, 6.91], [-12.31, 0.0, 8.37], [-10.77, 3.29, 8.41], [-10.77, 2.17, 9.98], [-12.31, 1.08, 9.96], [-12.31, 0.0, 11.5], [-10.77, 3.27, 11.5], [-10.77, 2.18, 13.04], [-12.3, 1.09, 13.04], [-12.3, 0.0, 14.57], [-10.77, 3.26, 14.57], [-10.77, 2.18, 16.11], [-12.3, 1.09, 16.11], [-12.3, 0.0, 17.65], [-10.77, 3.26, 17.65], [-10.77, 2.17, 19.19], [-12.3, 1.09, 19.19], [-12.3, 4.34, 20.72], [-10.76, 3.26, 20.74], [-10.76, 2.16, 22.28], [-12.3, 1.11, 22.24], [-12.32, 4.33, 23.72], [-10.81, 3.23, 23.82], [-7.69, 1.95, 7.14], [-9.23, 1.13, 6.91], [-9.23, 0.0, 8.37], [-7.69, 3.29, 8.41], [-7.69, 2.17, 9.98], [-9.23, 1.08, 9.96], [-9.23, 0.0, 11.5], [-7.69, 3.27, 11.5], [-7.69, 2.18, 13.04], [-9.23, 1.09, 13.04], [-9.23, 0.0, 14.57], [-7.69, 3.26, 14.57], [-7.69, 2.18, 16.11], [-9.23, 1.09, 16.11], [-9.23, 0.0, 17.65], [-7.69, 3.26, 17.65], [-7.69, 2.17, 19.19], [-9.23, 1.08, 19.2], [-9.23, 4.34, 20.73], [-7.69, 3.26, 20.74], [-7.69, 2.16, 22.29], [-9.23, 1.07, 22.3], [-9.23, 4.28, 23.8], [-7.65, 3.23, 23.83], [-4.62, 1.95, 7.14], [-6.15, 1.13, 6.91], [-6.15, 0.0, 8.37], [-4.62, 3.29, 8.41], [-4.62, 2.17, 9.98], [-6.15, 1.08, 9.96], [-6.15, 0.0, 11.5], [-4.62, 3.27, 11.5], [-4.61, 2.18, 13.04], [-6.15, 1.09, 13.04], [-6.15, 0.0, 14.57], [-4.61, 3.26, 14.57], [-4.61, 2.18, 16.11], [-6.15, 1.09, 16.11], [-6.15, 0.0, 17.65], [-4.61, 3.26, 17.65], [-4.61, 2.18, 19.19], [-6.15, 1.09, 19.19], [-6.15, 4.34, 20.72], [-4.62, 3.27, 20.72], [-4.61, 2.18, 22.27], [-6.15, 1.11, 22.25], [-6.14, 4.33, 23.72], [-4.61, 3.3, 23.76], [-1.54, 1.95, 7.14], [-3.08, 1.13, 6.91], [-3.08, 0.0, 8.37], [-1.54, 3.29, 8.41], [-1.54, 2.17, 9.98], [-3.08, 1.08, 9.96], [-3.08, 0.0, 11.5], [-1.54, 3.27, 11.5], [-1.54, 2.18, 13.04], [-3.08, 1.09, 13.04], [-3.08, 0.0, 14.57], [-1.54, 3.26, 14.57], [-1.54, 2.18, 16.11], [-3.08, 1.09, 16.11], [-3.08, 0.0, 17.65], [-1.54, 3.26, 17.65], [-1.54, 2.18, 19.18], [-3.08, 1.09, 19.18], [-3.08, 0.0, 20.72], [-1.54, 3.27, 20.7], [-1.54, 2.18, 22.23], [-3.08, 1.11, 22.25], [-3.07, 4.34, 23.76], [-1.54, 3.28, 23.7], [-13.85, 1.95, 7.14], [-0.0, 1.13, 6.91], [-0.0, 0.0, 8.37], [-13.84, 3.29, 8.41], [-13.84, 2.17, 9.98], [-0.0, 1.08, 9.96], [-0.0, 0.0, 11.5], [-13.84, 3.27, 11.5], [-13.84, 2.18, 13.04], [0.0, 1.09, 13.04], [-15.38, 0.0, 14.57], [-13.84, 3.26, 14.57], [-13.84, 2.18, 16.11], [-15.38, 1.09, 16.11], [0.0, 0.0, 17.65], [-13.84, 3.26, 17.65], [-13.84, 2.18, 19.19], [-15.38, 1.09, 19.18], [-15.38, 0.0, 20.72], [-13.84, 3.27, 20.72], [-13.85, 2.18, 22.27], [-15.38, 1.11, 22.25], [-15.39, 4.34, 23.76], [-13.85, 3.3, 23.76], [-1.51, 0.72, 36.28], [-13.05, 2.89, 36.29], [-0.23, 2.89, 36.29], [-14.33, 0.72, 36.38], [-14.34, 2.21, 34.19], [-13.06, 0.03, 34.19], [-0.23, 0.04, 34.19], [-1.52, 2.22, 34.2], [-1.52, 0.73, 32.11], [-13.05, 2.91, 32.11], [-0.24, 2.91, 32.1], [-14.33, 0.72, 32.1], [-14.33, 2.25, 29.98], [-13.03, 0.04, 30.02], [-0.22, 0.04, 30.03], [-1.52, 2.26, 29.96], [-1.52, 0.69, 28.04], [-13.03, 2.89, 27.79], [-0.24, 2.89, 27.72], [-14.3, 0.74, 28.0], [-14.25, 2.4, 25.56], [-13.05, 0.21, 25.91], [-0.24, 0.41, 26.01], [-1.52, 2.44, 25.49], [-11.77, 0.72, 36.28], [-7.92, 2.89, 36.29], [-10.48, 2.89, 36.29], [-9.2, 0.72, 36.38], [-9.21, 2.21, 34.19], [-7.94, 0.03, 34.19], [-10.48, 0.04, 34.19], [-11.77, 2.22, 34.2], [-11.77, 0.73, 32.11], [-7.92, 2.91, 32.11], [-10.49, 2.91, 32.1], [-9.21, 0.72, 32.1], [-9.21, 2.24, 29.97], [-7.93, 0.03, 30.01], [-10.48, 0.03, 30.01], [-11.77, 2.23, 29.98], [-11.73, 0.71, 27.93], [-7.91, 2.88, 27.83], [-10.5, 2.88, 27.83], [-9.2, 0.7, 27.93], [-9.2, 2.09, 25.78], [-7.93, 0.0, 25.81], [-10.48, 0.01, 25.82], [-11.72, 2.22, 25.53], [-6.64, 0.72, 36.28], [-2.79, 2.89, 36.29], [-5.36, 2.89, 36.29], [-4.08, 0.72, 36.38], [-4.08, 2.21, 34.19], [-2.81, 0.03, 34.19], [-5.35, 0.04, 34.19], [-6.65, 2.22, 34.2], [-6.64, 0.73, 32.11], [-2.8, 2.91, 32.11], [-5.36, 2.91, 32.1], [-4.08, 0.72, 32.1], [-4.08, 2.25, 29.98], [-2.82, 0.04, 30.03], [-5.38, 0.03, 30.02], [-6.64, 2.23, 29.98], [-6.68, 0.71, 27.92], [-2.8, 2.89, 27.72], [-5.38, 2.89, 27.79], [-4.11, 0.74, 28.0], [-4.17, 2.38, 25.56], [-2.79, 0.4, 26.01], [-5.36, 0.19, 25.9], [-6.69, 2.21, 25.54]], "largest_force_eV_per_A": 0.032}, "notes_on_the_results": {"warnings": ["Alone, the slab of SiC has states deep in its gap, as a face that isn't fully reconstructed does. Its bare levels, the dipole and the work may therefore be far from a real surface's, and so may the line-up where the crystals hardly bond."]}, "run_times": ["structure search with the learned potential PET-MAD and D3 (192 atoms): 621 s on 16 vCPUs (AMD EPYC).", "r²SCAN+rVV10 potentials and edges of a bulk crystal in our DFT code (2 atoms): 6 s on 16 vCPUs (Intel Xeon).", "HSE06 band edges of a bulk crystal in our DFT code (2 atoms): 8 s on 16 vCPUs (Intel Xeon).", "r²SCAN+rVV10 relaxation of a slab in our DFT code, 3 runs (72 to 192 atoms): 79 to 594 s each on 16 vCPUs (AMD EPYC, Intel Xeon).", "r²SCAN+rVV10 single point of a slab in our DFT code, 3 runs (72 to 192 atoms): 58 to 363 s each on 16 vCPUs (AMD EPYC, Intel Xeon)."]}